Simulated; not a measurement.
{"formula": "Sc3(SeO3)4F", "space_group": "P6_3", "property": "Bader charges", "method": {"name": "r²SCAN, with Bader's analysis of the density", "program": "our DFT code", "known_error": "In our tests on over 100 crystals, our DFT code's and VASP's mean charges of an element differed by 0.01 e in the median, and by about 0.3 e at most, in perchlorates, where our DFT code's match a calculation with all the electrons."}, "notes": ["A Bader charge is not an oxidation state: in a salt it's usually smaller, and in an alloy it also counts how the atoms share the space.", "Our own script averages the atoms' charges, and gives any maximum of the density on a bond between two like atoms of a non-metal or metalloid to those atoms.", "The remaining notes are on the crystal's structure and ground state.", "The gap in r²SCAN is typically 20 to 30% too narrow, by our tests."], "structure": {"cell": {"a": 9.66, "c": 6.783}, "sites": [["Sc", "6c", 0.0685, 0.5287, 0], ["Se", "2b", "1/3", "2/3", 0.599], ["Se", "6c", 0.1402, 0.3003, 0.2828], ["O", "6c", 0.0767, 0.719, 0.4577], ["O", "6c", 0.0984, 0.4551, 0.2926], ["O", "6c", 0.1107, 0.7553, 0.0685], ["O", "6c", 0.1544, 0.5378, 0.7103], ["F", "2b", "1/3", "2/3", 0.0327]], "relaxed_in": "r²SCAN", "starting_structure": "a guess, made by putting other elements into another crystal's structure, and relaxing or resizing it with learned potentials"}, "values": {"mean_charges_e": {"Sc": 2.19, "Se": 2.13, "O": -1.19, "F": -0.81}, "mean_basin_volumes_Å3": {"Sc": 8.5, "Se": 16.5, "O": 13.9, "F": 11.9}}, "ground_state": {"method": "r²SCAN", "program": "our DFT code", "energy_above_hull_meV_per_atom": 1, "magnetic_order": "none"}, "run_times": {"this_property": ["Our DFT code, r²SCAN single point with Bader charges (40 atoms, 96 k-points): 31 s on 16 vCPUs (AMD EPYC)."]}}